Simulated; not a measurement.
{"formula": "FrCmS2", "space_group": "R-3m", "property": "effective masses", "method": {"name": "r²SCAN+rVV10 without spin–orbit coupling or phonons, as the bare bands' conductivity masses, averaged over each edge's carriers at 300 K", "program": "The DFT code and BoltzTraP2 26.3.1", "known_error": "We have no test on magnets or on f bands, whose masses depend strongly on the functional."}, "notes": ["A carrier's mass is the harmonic mean over directions.", "The distance to the next band is the least at one k-point, among the states within 0.1 eV of the edge.", "The masses are averaged over magnetic domains.", "The moments are held in their order, which a real crystal may have lost at 300 K. Another order, even of nearly the same energy, can halve or double a heavy mass.", "In reality an actinide's 5f bands are much changed by spin–orbit coupling and by correlation, which are left out, so the figures for any edge that is made of them are only a rough guide.", "The remaining notes are on the crystal's structure and ground state.", "Nearly all the compounds of Cm and Fr from which the hull is built are copies of like elements' compounds, so a missing competing phase is likelier than usual.", "The gap in r²SCAN+rVV10 is typically 20 to 30% too narrow, by our tests.", "With spin–orbit coupling a gap in r²SCAN+rVV10 is usually too narrow, so it needn't be nearer the real one than the gap without.", "r²SCAN+rVV10 can choose the wrong magnetic order, or give one to a crystal that really has none."], "structure": {"cell": {"a": 4.161, "c": 24.568}, "sites": [["Fr", "3a", 0, 0, 0], ["Cm", "3b", 0, 0, 0.5], ["S", "6c", 0, 0, 0.2272]], "relaxed_in": "r²SCAN+rVV10", "starting_structure": "a guess, made by putting other elements into another crystal's structure, with its cell estimated from like compounds, by learned potentials and a fit to DFT's volumes"}, "values": {"electron_mass_mₑ": 0.51, "electron_masses_by_direction_mₑ": {"in the ab plane": 0.47, "along c": 0.61}, "electron_density_of_states_mass_mₑ": 0.89, "effective_density_of_conduction_states_at_300_K_per_cm3": 2.1e+19, "distance_to_the_next_conduction_band_of_its_spin_eV": 0.34, "hole_mass_mₑ": 1.4, "hole_masses_by_direction_mₑ": {"in the ab plane": 1.0, "along c": 9.7}, "hole_density_of_states_mass_mₑ": 2.8, "effective_density_of_valence_states_at_300_K_per_cm3": 1.2e+20, "distance_to_the_next_valence_band_of_its_spin_eV": 0.01}, "ground_state": {"method": "r²SCAN+rVV10", "program": "dft", "energy_above_hull_meV_per_atom": 0, "magnetic_order": "antiferromagnetic"}, "notes_on_the_results": {"notes": ["The magnetic cell is twice as large as the crystal's primitive cell. That folds the bands, so the next band can be the same one, brought from another wavevector."]}, "run_times": {"this_property": ["r²SCAN+rVV10 single point with band energies, 6 runs (8 atoms, 196 k-points, spin-polarised): from 30 s to 69 s (both of those: bands at 320 k-points) on 16 vCPUs, summing to 4.6 min.", "BoltzTraP2, band interpolation and Boltzmann transport (8 atoms, 10 bands, 610 irreducible k-points): 28 s on 4 vCPUs (AMD EPYC).", "Together these used 75 vCPU-minutes."]}}